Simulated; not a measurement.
{"formula": "Sn4SBr6", "space_group": "C2/m", "property": "orbital make-up of the electronic states", "method": {"name": "r²SCAN+rVV10, with Löwdin's projections of the states", "program": "our DFT code", "known_error": "In our tests on 61 crystals, our DFT code and VASP agreed within 0.05 eV on a centre and 1 point on a share nine times in ten, but another choice of orbitals often changes a share by 10 to 60% of itself, and typically moves a centre by 0.1 eV, or by 0.3 for an early metal's d and 0.7 for a metal's p."}, "notes": ["Our DFT code projects the states on free atoms' orbitals, made orthogonal by Löwdin's method, and our own script averages over energy, so counts and shares are approximate.", "A shell's centre is the mean energy of the middle 80% of its filled states, over all its element's atoms, and its marks are the means around their 10% and 90% points. Its count includes its share of the bonds, so a formally empty shell has one too.", "Energies are from the valence-band top, and states are counted down to −17 eV. A shell may have gaps between its marks, so its centre is a mean and needn't be a level. Weight in a distant band can pull a mark far out, and the centre too.", "The shares of the highest filled and the lowest empty state are means over any states that are degenerate with them. Those within 0.3 eV can differ, since a flatter band nearby can outweigh that state.", "The rest of the states lies in shells that aren't named, such as most elements' outer s, or in no orbital, as between the atoms.", "These states are calculated without spin–orbit coupling, which would split Br 4p and Sn 5p.", "The remaining notes are on the crystal's structure and ground state.", "The gap of a halide in r²SCAN+rVV10 is typically 25 to 35% too narrow, by our tests."], "values": {"filled_shells": {"Sn 5s": {"electrons_per_atom": 1.9, "centre_eV": -5.26, "lower_mark_eV": -7.9, "upper_mark_eV": -0.6}, "Sn 5p": {"electrons_per_atom": 1.5, "centre_eV": null, "lower_mark_eV": null, "upper_mark_eV": -1.5}, "S 3p": {"electrons_per_atom": 4.6, "centre_eV": -3.03, "lower_mark_eV": null, "upper_mark_eV": -0.8}, "Br 4p": {"electrons_per_atom": 5.4, "centre_eV": -2.55, "lower_mark_eV": -4.6, "upper_mark_eV": -1.1}}, "shares_within_0.3_eV_of_the_valence_band_top_percent": {"Br 4p": 53, "Sn 5s": 29, "S 3p": 12, "Sn 5p": 4, "the rest": 2}, "shares_within_0.3_eV_of_the_conduction_band_bottom_percent": {"Sn 5p": 66, "Sn 5s": 9, "S 3p": 8, "Br 4p": 6, "the rest": 11}, "shares_of_the_highest_filled_state_percent": {"S 3p": 49, "Sn 5s": 31, "Sn 5p": 12, "Br 4p": 5, "the rest": 2}, "shares_of_the_lowest_empty_state_percent": {"Sn 5p": 65, "Sn 5s": 10, "S 3p": 9, "Br 4p": 4, "the rest": 11}}, "structure": {"cell": {"a": 13.373, "b": 4.22, "c": 23.667, "beta": 94.47}, "sites": [["Sn", "4i", 0.0447, 0, 0.2107], ["Sn", "4i", 0.124, 0, 0.4785], ["Sn", "4i", 0.1942, 0, 0.6563], ["Sn", "4i", 0.2865, 0, 0.0835], ["S", "4i", 0.2741, 0, 0.5571], ["Br", "4i", 0.0579, 0, 0.9059], ["Br", "4i", 0.1471, 0, 0.3276], ["Br", "4i", 0.3116, 0, 0.8177], ["Br", "4i", 0.3503, 0, 0.9733], ["Br", "4i", 0.4078, 0, 0.2446], ["Br", "4i", 0.4296, 0, 0.4101]], "relaxed_in": "r²SCAN+rVV10", "starting_structure": "a guess, made by putting other elements into another crystal's structure, and relaxing or resizing it with learned potentials"}, "ground_state": {"method": "r²SCAN+rVV10", "program": "our DFT code", "energy_above_hull_meV_per_atom": 12, "magnetic_order": "none"}, "notes_on_the_results": {"notes": ["Part of Sn 5p lies far down, among the s bands, which pull its lower mark down to −13.9 eV, and can pull its centre too, which comes out at −4.29 eV, so neither is given as a value.", "Part of S 3p lies far down, among the s bands, which pull its lower mark down to −6.8 eV, so that isn't given as a value."]}, "run_times": {"this_property": ["Our DFT code, r²SCAN+rVV10 single point with density of states (22 atoms, 108 k-points, 588-point k-mesh for the density of states): 2.7 min on 16 vCPUs (Intel Xeon)."]}}